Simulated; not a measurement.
{"material": "Fm-3m ZrO₂(110) on P4/mmm K₂PdCl₄(201)", "family": "junctions of semiconductors and insulators", "design": {"substrate": "K2PdCl4", "film": "ZrO2 Fm-3m", "fit": 1}, "method": "One abrupt interface between two stoichiometric slabs in vacuum, at 0 K, with the film strained to the substrate. Indices are on the axes of each space group's standard setting. Each crystal was relaxed beforehand in r²SCAN+rVV10 in VASP. The learned potential PET-MAD ranked its faces and endings, and with D3 chose the arrangement, and but for magnetic metals and some other magnets set the film's thinning and inner displacements and each slab's far face, which DFT holds as they are. r²SCAN+rVV10 in our DFT code (PAW, 480 eV, dipole correction) relaxed up to 6 Å on each side of the interface, and the same atoms of each slab alone, for up to three pairs of endings. The values are those of the pair with the highest work of separation less the cost of its two cuts, which is the potential's less what the bare slabs gain in DFT. Band edges are those of the unstrained bulk crystals in HSE06, plus any spin–orbit shift from r²SCAN in VASP, lined up by the atoms' potentials in each slab's middle, and followed to the interface along any field there.", "check_against_measurements": {"summary": "The valence offsets were compared with published measurements on 103 pairs, whatever face was measured, and the conduction offsets on 40, many of them derived from measured gaps. They were 0.91 and 0.93 eV off (root mean square). Half of the valence offsets were within 0.38 eV, but 19 missed by over 1 eV, and the worst by 3.9 eV. Sorted afterwards, those with a face that is said to be made neutral by a partly filled plane, or with a warning of a field, did no better than predicting no change, and those with a gap of over 6 eV were about 1.2 eV off. The work and the dipole are unchecked. About a fifth of the library was added after this comparison: most of its magnets, ordered alloys and semimetals, every crystal of over 24 atoms, and those with Pr, Nd or a noble gas.", "properties": {"valence offset": {"bar": "missed, with a mean error in a change of 0.92 eV, against a bar of 0.35 and 1.76 for predicting no change", "least_change_taken_as_resolved": "0.95 eV"}, "conduction offset": {"bar": "missed, with a mean error in a change of 0.70 eV, against a bar of 0.35 and 1.42 for predicting no change", "least_change_taken_as_resolved": "0.95 eV"}}}, "known_limit": "Our DFT code often warns that a k-mesh, which is shifted off Γ, lacks the crystal's symmetry. For 107 bulk crystals with that warning, the HSE06 gaps were within 0.1 eV of VASP's. Its effect on the slabs is untested.", "warnings": ["Nothing tests how far the two crystals would react in time, or whether this interface could be grown. Other faces, endings or oxygen contents can give very different values."], "caution": "Some of these results are doubtful; see the notes after them.", "substrate": {"formula": "K2PdCl4", "space_group": "P4/mmm", "lattice_lengths_A": [7.004, 7.004, 4.011], "face": "(201)", "cells_in_the_ending": 1, "outer_planes_before_relaxing": "KCl₂, Pd at 1.3 Å, K₂Cl₄ at 2.6 Å (the cut goes through a plane of K₂Cl₄, and leaves it partly filled, with KCl₂)", "on_the_relaxed_bare_face": "each element's outermost atom lies at a depth of 0.0 Å for Cl, 0.1 Å for K and 1.3 Å for Pd", "hse06_gap_eV": 3.05, "r2scan_rvv10_gap_without_spin_orbit_coupling_eV": 1.65, "spin_orbit_coupling_included": true, "bare_ionisation_energy_eV": 6.78, "bare_electron_affinity_eV": 3.73}, "film": {"formula": "ZrO2", "space_group": "Fm-3m", "lattice_lengths_A": [5.081, 5.081, 5.081], "face": "(110)", "cells_in_the_ending": 1, "outer_planes_before_relaxing": "ZrO₂, ZrO₂ at 1.8 Å", "on_the_relaxed_bare_face": "each element's outermost atom lies at a depth of 0.0 Å for O and 0.4 Å for Zr", "note": "The lattice lengths are the unstrained crystal's, and the bare levels the strained film's.", "hse06_gap_eV": 5.0, "r2scan_rvv10_gap_without_spin_orbit_coupling_eV": 3.89, "spin_orbit_coupling_included": true, "bare_ionisation_energy_eV": 7.24, "bare_electron_affinity_eV": 2.25}, "fit": "4 cells of ZrO₂(110) on 1 of K₂PdCl₄(201), with [1-10] along [010], in 74.6 Å² and 181 atoms; the film is strained by +4.8% and −2.5% in the plane and +0.7% along its normal", "values": {"valence_offset_eV": 0.4, "conduction_offset_eV": 2.35, "work_of_separation_J_per_m2": 0.52, "shortest_distance_across_A": 2.59, "interface_dipole_eV": 0.86, "alignment": "staggered (type II), with the lower conduction edge in K₂PdCl₄ and the higher valence edge in ZrO₂"}, "standard_errors": {}, "definitions": {"valence_offset_eV": "The film's valence edge less the substrate's.", "conduction_offset_eV": "The film's conduction edge less the substrate's.", "work_of_separation_J_per_m2": "The energy to part the interface into two relaxed slabs, with the film still strained.", "shortest_distance_across_A": "The shortest distance between an atom of the substrate and one of the film.", "interface_dipole_eV": "How far joining raises the film's levels against the substrate's, from where a common vacuum level puts them."}, "search": ["the learned potential PET-MAD, with D3's dispersion, relaxed 32 placings, and has a work of separation of 0.60 J/m² for this one", "K₂PdCl₄ ends, before relaxing and in one cell of its face, in KCl₂, Pd at 1.3 Å, K₂Cl₄ at 2.6 Å (the cut goes through a plane of K₂Cl₄, and leaves it partly filled, with KCl₂)", "ZrO₂ ends, before relaxing and in one cell of its face, in ZrO₂, ZrO₂ at 1.8 Å"], "other_endings": [], "bonding": "shortest distance across 2.59 Å (O–K, the film's atom first); contacts within 1.17 times their covalent radii and 0.7 Å of both atoms' shortest: O–K 2.7 per nm² at 2.59–2.61 Å, Zr–Cl 2.7 per nm² at 2.73 Å", "structure": {"cell_A": [[7.004, 0.0, 0.0], [0.0, 10.65, 0.0], [0.0, 0.0, 53.76]], "symbols": "K Cl Cl Pd Cl Cl K K Cl Cl Pd Cl Cl K K Cl Cl Pd Cl Cl K K Cl Cl Pd Cl Cl K K Cl Cl Pd Cl Cl K K Cl Cl Pd Cl Cl K K Cl Cl Pd Cl Cl K Zr O O Zr O O Zr O O Zr O O Zr O O Zr O O Zr O O Zr O O Zr O O Zr O O Zr O O Zr O O Zr O O Zr O O Zr O O Zr O O Zr O O Zr O O Zr O O Zr O O Zr O O Zr O O Zr O O Zr O O Zr O O Zr O O Zr O O Zr O O Zr O O Zr O O Zr O O Zr O O Zr O O Zr O O Zr O O Zr O O Zr O O Zr O O Zr O O Zr O O Zr O O Zr O O Zr O O Zr O O", "substrate_atoms": 49, "positions_from_the_learned_potential_A": [[3.49, 8.86, 7.42], [1.61, 6.54, 7.4], [5.38, 6.55, 7.39], [7.0, 7.6, 8.64], [5.34, 8.73, 9.85], [1.64, 8.73, 9.85], [3.5, 5.93, 9.94], [7.0, 0.78, 10.2], [1.65, 3.36, 10.11], [5.35, 3.36, 10.11], [7.0, 4.45, 11.32], [5.36, 5.57, 12.53], [1.64, 5.57, 12.53], [3.5, 2.99, 12.68], [7.0, 8.27, 12.65], [1.65, 0.35, 12.78], [5.35, 0.35, 12.78], [0.0, 1.44, 13.99], [5.37, 2.51, 15.23], [1.64, 2.51, 15.23], [3.5, 10.58, 15.31], [0.0, 5.25, 15.31], [1.64, 7.99, 15.4], [5.37, 7.99, 15.4], [0.0, 9.06, 16.63], [5.37, 10.14, 17.87], [1.64, 10.14, 17.87], [3.5, 7.55, 17.95], [0.0, 2.23, 17.95], [1.64, 4.97, 18.04], [5.37, 4.97, 18.04], [0.0, 6.04, 19.27], [5.35, 7.12, 20.5], [1.65, 7.12, 20.5], [3.49, 4.53, 20.61], [7.0, 9.85, 20.62], [1.62, 1.97, 20.73], [5.37, 1.97, 20.73], [7.0, 3.04, 21.99], [5.33, 4.11, 23.23], [1.65, 4.11, 23.24], [3.49, 1.28, 23.16], [7.0, 6.79, 23.11], [1.62, 9.39, 23.38], [5.37, 9.39, 23.37], [7.0, 10.5, 24.58], [5.28, 1.01, 25.66], [1.7, 1.02, 25.67], [6.98, 3.51, 25.81], [5.24, 6.83, 46.07], [6.99, 5.57, 46.37], [7.0, 2.77, 46.37], [7.0, 4.17, 44.74], [5.24, 2.84, 44.52], [5.24, 5.48, 44.52], [5.24, 6.83, 42.62], [6.99, 5.49, 42.7], [6.99, 2.82, 42.7], [6.99, 4.17, 40.91], [5.24, 2.83, 40.91], [5.24, 5.5, 40.91], [5.24, 6.83, 39.1], [6.99, 5.49, 39.1], [6.99, 2.84, 39.1], [6.99, 4.17, 37.29], [5.24, 2.83, 37.29], [5.24, 5.5, 37.29], [5.24, 6.83, 35.48], [6.99, 5.49, 35.48], [6.99, 2.84, 35.48], [6.99, 4.17, 33.67], [5.24, 2.83, 33.67], [5.24, 5.5, 33.67], [5.24, 6.89, 32.01], [6.99, 5.84, 31.91], [6.99, 3.15, 31.78], [6.99, 3.58, 29.65], [5.24, 2.14, 29.98], [5.25, 4.74, 29.85], [5.23, 6.22, 28.42], [6.99, 5.04, 27.96], [6.99, 2.25, 28.11], [5.24, 1.5, 46.07], [6.99, 0.24, 46.37], [7.0, 8.1, 46.37], [7.0, 9.49, 44.74], [5.24, 8.17, 44.52], [5.24, 0.16, 44.52], [5.24, 1.5, 42.62], [6.99, 0.17, 42.7], [6.99, 8.14, 42.7], [6.99, 9.49, 40.91], [5.24, 8.15, 40.91], [5.24, 0.18, 40.91], [5.24, 1.5, 39.1], [6.99, 0.16, 39.1], [6.99, 8.17, 39.1], [6.99, 9.49, 37.29], [5.24, 8.15, 37.29], [5.24, 0.18, 37.29], [5.24, 1.5, 35.48], [6.99, 0.16, 35.48], [6.99, 8.17, 35.48], [6.99, 9.49, 33.67], [5.24, 8.15, 33.67], [5.24, 0.18, 33.67], [5.24, 1.56, 31.99], [6.99, 0.52, 31.91], [6.99, 8.47, 31.8], [6.99, 8.93, 29.64], [5.24, 7.46, 30.0], [5.24, 10.05, 29.88], [5.23, 0.85, 28.36], [6.99, 10.36, 28.09], [6.99, 7.53, 28.09], [1.74, 6.83, 46.07], [3.49, 5.57, 46.37], [3.49, 2.77, 46.37], [3.49, 4.17, 44.74], [1.74, 2.84, 44.52], [1.74, 5.48, 44.52], [1.74, 6.83, 42.62], [3.49, 5.49, 42.7], [3.49, 2.82, 42.7], [3.49, 4.17, 40.91], [1.74, 2.83, 40.91], [1.74, 5.5, 40.91], [1.74, 6.83, 39.1], [3.49, 5.49, 39.1], [3.49, 2.84, 39.1], [3.49, 4.17, 37.29], [1.74, 2.83, 37.29], [1.74, 5.5, 37.29], [1.74, 6.83, 35.48], [3.49, 5.49, 35.48], [3.49, 2.84, 35.48], [3.49, 4.17, 33.67], [1.74, 2.83, 33.67], [1.74, 5.5, 33.67], [1.74, 6.89, 32.01], [3.49, 5.84, 31.91], [3.49, 3.16, 31.78], [3.49, 3.57, 29.62], [1.74, 2.14, 29.98], [1.73, 4.74, 29.85], [1.75, 6.22, 28.42], [3.49, 5.05, 27.99], [3.49, 2.23, 28.1], [1.74, 1.5, 46.07], [3.49, 0.24, 46.37], [3.49, 8.1, 46.37], [3.49, 9.49, 44.74], [1.74, 8.17, 44.52], [1.74, 0.16, 44.52], [1.74, 1.5, 42.62], [3.49, 0.17, 42.7], [3.49, 8.14, 42.7], [3.49, 9.49, 40.91], [1.74, 8.15, 40.91], [1.74, 0.18, 40.91], [1.74, 1.5, 39.1], [3.49, 0.16, 39.1], [3.49, 8.17, 39.1], [3.49, 9.49, 37.29], [1.74, 8.15, 37.29], [1.74, 0.18, 37.29], [1.74, 1.5, 35.48], [3.49, 0.16, 35.48], [3.49, 8.17, 35.48], [3.49, 9.49, 33.67], [1.74, 8.15, 33.67], [1.74, 0.18, 33.67], [1.74, 1.56, 31.99], [3.49, 0.51, 31.91], [3.49, 8.48, 31.8], [3.49, 8.93, 29.65], [1.73, 7.46, 30.0], [1.74, 10.05, 29.88], [1.75, 0.85, 28.36], [3.49, 10.35, 28.09], [3.49, 7.54, 28.11]], "relaxed_positions_A": [[3.49, 8.86, 7.42], [1.61, 6.54, 7.4], [5.38, 6.55, 7.39], [7.0, 7.6, 8.64], [5.34, 8.73, 9.85], [1.64, 8.73, 9.85], [3.5, 5.93, 9.94], [7.0, 0.78, 10.2], [1.65, 3.36, 10.11], [5.35, 3.36, 10.11], [7.0, 4.45, 11.32], [5.36, 5.57, 12.53], [1.64, 5.57, 12.53], [3.5, 2.99, 12.68], [7.0, 8.27, 12.65], [1.65, 0.35, 12.78], [5.35, 0.35, 12.78], [0.0, 1.44, 13.99], [5.37, 2.51, 15.23], [1.64, 2.51, 15.23], [3.5, 10.58, 15.31], [0.0, 5.25, 15.31], [1.64, 7.99, 15.4], [5.37, 7.99, 15.4], [0.0, 9.06, 16.63], [5.37, 10.14, 17.87], [1.64, 10.14, 17.87], [3.5, 7.55, 17.95], [0.0, 2.23, 17.95], [1.64, 4.97, 18.04], [5.37, 4.97, 18.04], [0.0, 6.04, 19.27], [5.36, 7.12, 20.49], [1.64, 7.12, 20.49], [3.5, 4.54, 20.62], [7.0, 9.87, 20.63], [1.62, 1.98, 20.71], [5.37, 1.98, 20.71], [7.0, 3.06, 21.97], [5.35, 4.12, 23.21], [1.65, 4.12, 23.21], [3.5, 1.31, 23.18], [7.0, 6.81, 23.13], [1.62, 9.43, 23.31], [5.37, 9.42, 23.31], [7.0, 10.52, 24.52], [5.29, 0.99, 25.65], [1.69, 0.99, 25.65], [6.99, 3.49, 25.85], [5.24, 6.82, 46.07], [6.99, 5.56, 46.37], [7.0, 2.76, 46.37], [7.0, 4.15, 44.74], [5.24, 2.83, 44.52], [5.24, 5.47, 44.52], [5.24, 6.81, 42.62], [6.99, 5.48, 42.7], [6.99, 2.81, 42.7], [6.99, 4.15, 40.91], [5.24, 2.81, 40.91], [5.24, 5.49, 40.91], [5.24, 6.81, 39.1], [6.99, 5.47, 39.1], [6.99, 2.83, 39.1], [6.99, 4.15, 37.29], [5.24, 2.81, 37.29], [5.24, 5.49, 37.29], [5.24, 6.81, 35.48], [6.99, 5.47, 35.48], [6.99, 2.83, 35.48], [6.99, 4.15, 33.67], [5.24, 2.81, 33.67], [5.24, 5.49, 33.67], [5.24, 6.88, 32.0], [6.99, 5.84, 31.9], [6.99, 3.15, 31.78], [6.99, 3.59, 29.66], [5.24, 2.17, 29.98], [5.25, 4.77, 29.87], [5.23, 6.22, 28.44], [6.99, 5.03, 27.96], [6.99, 2.25, 28.12], [5.24, 1.49, 46.07], [6.99, 0.23, 46.37], [7.0, 8.08, 46.37], [7.0, 9.48, 44.74], [5.24, 8.15, 44.52], [5.24, 0.14, 44.52], [5.24, 1.49, 42.62], [6.99, 0.16, 42.7], [6.99, 8.13, 42.7], [6.99, 9.48, 40.91], [5.24, 8.14, 40.91], [5.24, 0.17, 40.91], [5.24, 1.49, 39.1], [6.99, 0.15, 39.1], [6.99, 8.15, 39.1], [6.99, 9.48, 37.29], [5.24, 8.14, 37.29], [5.24, 0.17, 37.29], [5.24, 1.49, 35.48], [6.99, 0.15, 35.48], [6.99, 8.15, 35.48], [6.99, 9.48, 33.67], [5.24, 8.14, 33.67], [5.24, 0.17, 33.67], [5.24, 1.55, 31.98], [6.99, 0.52, 31.91], [6.99, 8.48, 31.8], [6.99, 8.94, 29.66], [5.24, 7.5, 30.0], [5.24, 10.09, 29.91], [5.23, 0.85, 28.38], [6.99, 10.35, 28.09], [6.99, 7.53, 28.12], [1.74, 6.82, 46.07], [3.49, 5.56, 46.37], [3.49, 2.76, 46.37], [3.49, 4.15, 44.74], [1.74, 2.83, 44.52], [1.74, 5.47, 44.52], [1.74, 6.81, 42.62], [3.49, 5.48, 42.7], [3.49, 2.81, 42.7], [3.49, 4.15, 40.91], [1.74, 2.81, 40.91], [1.74, 5.49, 40.91], [1.74, 6.81, 39.1], [3.49, 5.47, 39.1], [3.49, 2.83, 39.1], [3.49, 4.15, 37.29], [1.74, 2.81, 37.29], [1.74, 5.49, 37.29], [1.74, 6.81, 35.48], [3.49, 5.47, 35.48], [3.49, 2.83, 35.48], [3.49, 4.15, 33.67], [1.74, 2.81, 33.67], [1.74, 5.49, 33.67], [1.74, 6.88, 32.0], [3.49, 5.84, 31.9], [3.49, 3.15, 31.78], [3.49, 3.58, 29.62], [1.74, 2.17, 29.98], [1.73, 4.77, 29.87], [1.75, 6.22, 28.44], [3.49, 5.03, 28.01], [3.49, 2.22, 28.1], [1.74, 1.49, 46.07], [3.49, 0.23, 46.37], [3.49, 8.08, 46.37], [3.49, 9.48, 44.74], [1.74, 8.15, 44.52], [1.74, 0.14, 44.52], [1.74, 1.49, 42.62], [3.49, 0.16, 42.7], [3.49, 8.13, 42.7], [3.49, 9.48, 40.91], [1.74, 8.14, 40.91], [1.74, 0.17, 40.91], [1.74, 1.49, 39.1], [3.49, 0.15, 39.1], [3.49, 8.15, 39.1], [3.49, 9.48, 37.29], [1.74, 8.14, 37.29], [1.74, 0.17, 37.29], [1.74, 1.49, 35.48], [3.49, 0.15, 35.48], [3.49, 8.15, 35.48], [3.49, 9.48, 33.67], [1.74, 8.14, 33.67], [1.74, 0.17, 33.67], [1.74, 1.55, 31.98], [3.49, 0.51, 31.91], [3.49, 8.48, 31.8], [3.49, 8.94, 29.67], [1.74, 7.5, 30.0], [1.74, 10.09, 29.91], [1.75, 0.85, 28.38], [3.49, 10.34, 28.09], [3.49, 7.53, 28.13]], "largest_force_eV_per_A": 0.057}, "notes_on_the_results": {"warnings": ["K₂PdCl₄'s bare levels, and so the dipole, are those of its partly filled plane, and may be far from a real surface's. So may the line-up, where the crystals hardly bond."]}, "run_times": ["structure search with the learned potential PET-MAD and D3 (181 atoms): 501 s on 16 vCPUs (AMD EPYC).", "r²SCAN+rVV10 potentials and edges of a bulk crystal in our DFT code, 2 runs (3 to 7 atoms): 3 to 6 s each on 16 vCPUs (AMD EPYC, Intel Xeon).", "HSE06 band edges of a bulk crystal in our DFT code, 2 runs (3 to 7 atoms): 6 to 7 s each on 16 vCPUs (AMD EPYC, Intel Xeon).", "r²SCAN+rVV10 relaxation of a slab in our DFT code, 3 runs (49 to 181 atoms): 56 to 304 s each on 16 vCPUs (Intel Xeon).", "r²SCAN+rVV10 single point of a slab in our DFT code, 3 runs (49 to 181 atoms): 57 to 229 s each on 16 vCPUs (Intel Xeon)."]}